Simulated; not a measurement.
{"series": "Thermal ALD on θ-CuAl₂(101) from [CuI]3", "what_changes": "the co-reactant", "about": "These values are gathered from the members' own records, and the series may have further members that aren't given here. A pair of members is compared in the methods that have both. The methods disagree on it if two put it in opposite orders, each by more than any stated margin, and it's otherwise too close to tell if one is within that margin. Signs are counted likewise. A percentage is null where the mean size is within the margin. Agreement between methods doesn't show that they're right.", "quantities": [{"quantity": "the lowest temperature at which the film grows, limited or not, in K", "methods_and_checks": ["Our own mean-field simulations of thermal ALD on one face of the film, every 25 °C from 50 to 650 °C, with rate constants from plane-wave DFT: rev-vdW-DF2's structures and vibrations, and each functional's single points. Doses are 10 Pa of the precursor for 2 s and 100 Pa of each co-reactant for 10 s. optB88-vdW is close kin to rev-vdW-DF2, and RPBE has no dispersion, which can give a molecule a false barrier to landing. The model has only the film's own surface and buries free carbon only where a quantity says so, so it can miss the decomposition that ends a real window. It assumes that by-products never return, so that an uphill cycle can run, that a dose of Si or B limits itself, and that just one layer of a compound film can react in a cycle, and mixes freely. It also assumes that H and a co-reactant's own species don't crowd the precursor's, though in DFT's layers they do. Many windows rest on that, so a note gives rev-vdW-DF2's value with shared crowding where it differs. Each cycle has its own list of steps, whose choice can change a carbon-bearing precursor's growth hundreds of times, and decide whether there is any. A full layer can jam, since a step's products need their whole size in it, which can give a false lack of growth. Growth can be very sensitive to those sizes: making one residue 7% smaller cut one cycle's a hundredfold, and giving fragments that differ only in H their own sizes, in place of one, moved some onsets by over 200 K, in several functionals alike. Growth counts as the film's where it's near its composition, the precursor doesn't go on depositing with its residues, and no one foreign solid stays favoured, with over one atom a nm² of its foreign elements on the face, through all the doses (in unlimited growth, the precursor's) of the last cycle, or of most of the last ones where they swing. One usually is after some dose, so a real film may be impure. Growth doesn't count as self-limited where a longer dose of the precursor, or of a co-reactant with Al or Zn, was found to raise the deposit steeply, to several layers. All four functionals put every checked deposition from a halide, a carbonyl or RuO4 too far uphill, by about half of its enthalpy's mean size, so a lack of growth, or etching, may be false even where they agree. This model missed our pass mark against published processes (70% of each outcome right, and temperatures within 50 K, better than guessing their median and 75% in order). So did an earlier version, whose cases guided its changes. It ran at its own doses, on flat faces, and is fitted to no case, but wasn't built blind to any. Growth counted, self-limited or not, at any temperature that the paper tried, unless one foreign solid stayed favoured. The figures are rev-vdW-DF2's. Its new cases are too few for a pass. Of 6 processes that grew the metal, it grew it in 3, but all of those are just old cases with one more dose. In 6 that grew an oxide or a nitride, it grew no metal, but nothing else either. For 7 precursors, its temperatures of decomposition were a mean 219 K from the published ones (42% of the absolute temperature; +162 K with its sign), or 120 K (23%; +40 K) if their carbon can become graphite, against 85 K for guessing their median. Many of the published ones are only upper bounds, and one is disputed. On the old cases, which are no test of the changes, it grew the metal in 19 of the 24 that did (RPBE in 4, and rev-vdW-DF2 in 2 if every adsorbate crowds every other), and wrongly in 3 of the 11 that didn't. It was off by 78 K (16%; +58 K) in 18 lowest reported temperatures of growth, against 47 K for guessing, and by 267 K (50%; +255 K) in 8 of decomposition, or 126 K (24%; +37 K) with graphite, against 86 K. Temperatures outside 50 to 650 °C count as those ends, and without graphite 9 of the 15 precursors didn't decompose below 650 °C. Most of the processes that grew the metal burn the ligands of Ru, Rh or Ir, and none confirms the model's growth from a chloride, or of a silicide or an aluminide. The model also missed our pass mark on published processes for Co, Cu, Ni, Pt, W and four nitrides, with no silicide or aluminide among them. They were listed beforehand, but the model was then changed after runs on closely related cycles, and a few weren't calculated. In rev-vdW-DF2 it grew the metal in 13 of 15 that did (7 if every adsorbate crowds every other, and 4 in RPBE), though two of those were only a Cu precursor's own decomposition. The count stayed at 13 until more of nitrogen's steps were added, which made it 14, but that came after these results had been seen, so the gain is no test. It grew the metal in just 2 of 12 more that had been set aside as poorer tests. It grew a conducting nitride in 2 of 10 that did, and only from 450 °C. Of 28 that gave an oxide, another nitride or nothing, it wrongly grew the conductor in 11 (4 with that crowding), and nothing in 14. With O₂ or O₃ as the only co-reactant, all 12 processes of Co, Cu, Ni and W really gave oxides, but it gave the metal in 7. It was off by a mean 122 K (23% of the absolute temperature; +89 K with its sign) in 11 lowest reported temperatures of growth, most of all on the nitrides, against 79 K for guessing their median. In 11 temperatures of decomposition, many only bounds and none on Cu or Ni, it was off by 264 K (51%; +264 K), or 135 K (26%; +84 K) with graphite, against 66 K. Those figures count as 650 °C the 2 that didn't grow below that, and the 7 that didn't decompose (1 with graphite)."], "members": [{"member": "Al(C2H5)3", "note": "None up to 923 K in r²SCAN+rVV10 and RPBE. With shared crowding, none. The cycles already deposit from 848 K in r²SCAN+rVV10 (solid C), and only the favouring of that solid keeps this from counting. How much of it would form wasn't calculated. For this halide the functionals may err downhill. rev-vdW-DF2's enthalpy of 1/4 [CuI]4(g) → Cu(s) + 1/2 I2(g) at 25 °C is 0.16 eV, 62% under ωB97M-V's 0.42 (which uses the metal's measured sublimation), and optB88-vdW's is near it. So their growth, above all by the precursor alone, may be false or begin too cold. Any metal from the precursor by itself grows at this compound face's rates, though it would soon cover the face, so such growth may be false. In rev-vdW-DF2 CuI's dose is over 10,000 times its vapour pressure at 50 to 175 °C, so it would probably just condense there. The model doesn't let it, so any growth there may be false. Near or below the simulated amounts of Cu* and I*, DFT's layers rebuild the face or react, so their saturation is unsure, and a real face may go on reacting.", "rev-vdW-DF2": 773.0, "optB88-vdW": 773.0}, {"member": "Al(CH3)2Cl and then H2", "note": "None up to 923 K in rev-vdW-DF2 and optB88-vdW. For this halide the functionals may err downhill. rev-vdW-DF2's enthalpy of 1/4 [CuI]4(g) → Cu(s) + 1/2 I2(g) at 25 °C is 0.16 eV, 62% under ωB97M-V's 0.42 (which uses the metal's measured sublimation), and optB88-vdW's is near it. So their growth, above all by the precursor alone, may be false or begin too cold. Any metal from the precursor by itself grows at this compound face's rates, though it would soon cover the face, so such growth may be false. In rev-vdW-DF2 CuI's dose is over 10,000 times its vapour pressure at 50 to 175 °C, so it would probably just condense there. The model doesn't let it, so any growth there may be false. Growth counts as self-limited at 275 to 325 °C in RPBE, though it's unlimited at a lower temperature. Only thresholds tell the two apart, so it may still rise in step with the dose. Near or below the simulated amounts of Cu*, Cl* and I*, DFT's layers rebuild the face or react, so their saturation is unsure, and a real face may go on reacting.", "r²SCAN+rVV10": 848.0, "RPBE": 723.0}, {"member": "Al(CH3)3", "note": "None up to 923 K in rev-vdW-DF2, r²SCAN+rVV10 and optB88-vdW. The cycles already deposit from 923 K in rev-vdW-DF2 (solid C) and 798 K in r²SCAN+rVV10 (solid C), and only the favouring of that solid keeps this from counting. How much of it would form wasn't calculated. For this halide the functionals may err downhill. rev-vdW-DF2's enthalpy of 1/4 [CuI]4(g) → Cu(s) + 1/2 I2(g) at 25 °C is 0.16 eV, 62% under ωB97M-V's 0.42 (which uses the metal's measured sublimation), and optB88-vdW's is near it. So their growth, above all by the precursor alone, may be false or begin too cold. Any metal from the precursor by itself grows at this compound face's rates, though it would soon cover the face, so such growth may be false. In rev-vdW-DF2 CuI's dose is over 10,000 times its vapour pressure at 50 to 175 °C, so it would probably just condense there. The model doesn't let it, so any growth there may be false. Near or below the simulated amounts of Cu* and I*, DFT's layers rebuild the face or react, so their saturation is unsure, and a real face may go on reacting.", "RPBE": 698.0}, {"member": "Al(CH3)3 and then H2", "note": "None up to 923 K in rev-vdW-DF2 and optB88-vdW. For this halide the functionals may err downhill. rev-vdW-DF2's enthalpy of 1/4 [CuI]4(g) → Cu(s) + 1/2 I2(g) at 25 °C is 0.16 eV, 62% under ωB97M-V's 0.42 (which uses the metal's measured sublimation), and optB88-vdW's is near it. So their growth, above all by the precursor alone, may be false or begin too cold. Any metal from the precursor by itself grows at this compound face's rates, though it would soon cover the face, so such growth may be false. In rev-vdW-DF2 CuI's dose is over 10,000 times its vapour pressure at 50 to 175 °C, so it would probably just condense there. The model doesn't let it, so any growth there may be false. Near or below the simulated amounts of Cu* and I*, DFT's layers rebuild the face or react, so their saturation is unsure, and a real face may go on reacting.", "r²SCAN+rVV10": 798.0, "RPBE": 723.0}, {"member": "Al(CH3CH(CH2)CH3)3", "note": "None up to 923 K in optB88-vdW and RPBE. With shared crowding, none. The cycles already deposit from 448 K in rev-vdW-DF2 (solid CuI) and 448 K in optB88-vdW (solid CuI), and only the favouring of that solid keeps this from counting. How much of it would form wasn't calculated. For this halide the functionals may err downhill. rev-vdW-DF2's enthalpy of 1/4 [CuI]4(g) → Cu(s) + 1/2 I2(g) at 25 °C is 0.16 eV, 62% under ωB97M-V's 0.42 (which uses the metal's measured sublimation), and optB88-vdW's is near it. So their growth, above all by the precursor alone, may be false or begin too cold. Any metal from the precursor by itself grows at this compound face's rates, though it would soon cover the face, so such growth may be false. In rev-vdW-DF2 CuI's dose is over 10,000 times its vapour pressure at 50 to 175 °C, so it would probably just condense there. The model doesn't let it, so any growth there may be false. In rev-vdW-DF2 at 100 to 175 °C a dose converts or removes nearly all of the main solid in the one layer within reach, so with a deeper reach it might go on. Near or below the simulated amounts of Cu*, CH3CH(CH2)CH3* and I*, DFT's layers rebuild the face or react, so their saturation is unsure, and a real face may go on reacting.", "rev-vdW-DF2": 473.0, "r²SCAN+rVV10": 623.0}, {"member": "Al(N(CH3)2)3 and then H2", "note": "With shared crowding, none. For this halide the functionals may err downhill. rev-vdW-DF2's enthalpy of 1/4 [CuI]4(g) → Cu(s) + 1/2 I2(g) at 25 °C is 0.16 eV, 62% under ωB97M-V's 0.42 (which uses the metal's measured sublimation), and optB88-vdW's is near it. So their growth, above all by the precursor alone, may be false or begin too cold. Any metal from the precursor by itself grows at this compound face's rates, though it would soon cover the face, so such growth may be false. In rev-vdW-DF2 CuI's dose is over 10,000 times its vapour pressure at 50 to 175 °C, so it would probably just condense there. The model doesn't let it, so any growth there may be false. Near or below the simulated amounts of Cu* and I*, DFT's layers rebuild the face or react, so their saturation is unsure, and a real face may go on reacting.", "rev-vdW-DF2": 773.0, "r²SCAN+rVV10": 848.0, "optB88-vdW": 798.0, "RPBE": 748.0}, {"member": "AlCl3 and then H2", "note": "None up to 923 K in rev-vdW-DF2, r²SCAN+rVV10, optB88-vdW and RPBE. For this halide the functionals may err downhill. rev-vdW-DF2's enthalpy of 1/4 [CuI]4(g) → Cu(s) + 1/2 I2(g) at 25 °C is 0.16 eV, 62% under ωB97M-V's 0.42 (which uses the metal's measured sublimation), and optB88-vdW's is near it. So their growth, above all by the precursor alone, may be false or begin too cold. Any metal from the precursor by itself grows at this compound face's rates, though it would soon cover the face, so such growth may be false. In rev-vdW-DF2 CuI's dose is over 10,000 times its vapour pressure at 50 to 175 °C, so it would probably just condense there. The model doesn't let it, so any growth there may be false. Near or below the simulated amounts of Cu*, Cl* and I*, DFT's layers rebuild the face or react, so their saturation is unsure, and a real face may go on reacting."}, {"member": "AlH(CH3)2", "note": "None up to 923 K in rev-vdW-DF2, r²SCAN+rVV10 and optB88-vdW. With shared crowding, 348 K. The cycles already deposit from 348 K in rev-vdW-DF2 (solid CuI), 323 K in r²SCAN+rVV10 (solid CuI) and 373 K in optB88-vdW (solid CuI), and only the favouring of that solid keeps this from counting. How much of it would form wasn't calculated. For this halide the functionals may err downhill. rev-vdW-DF2's enthalpy of 1/4 [CuI]4(g) → Cu(s) + 1/2 I2(g) at 25 °C is 0.16 eV, 62% under ωB97M-V's 0.42 (which uses the metal's measured sublimation), and optB88-vdW's is near it. So their growth, above all by the precursor alone, may be false or begin too cold. Any metal from the precursor by itself grows at this compound face's rates, though it would soon cover the face, so such growth may be false. AlI3 leaves as fast as its vapour pressure in the model allows at 50 °C in r²SCAN+rVV10; 75 °C in optB88-vdW. That rate is an upper bound, and the pressure can be several powers of ten off, so any etching, onset or end of growth there is unsure. In rev-vdW-DF2 CuI's dose is over 10,000 times its vapour pressure at 50 to 175 °C, so it would probably just condense there. The model doesn't let it, so any growth there may be false. In rev-vdW-DF2 at 50 to 175 °C a dose converts or removes nearly all of the main solid in the one layer within reach, so with a deeper reach it might go on. Near or below the simulated amounts of Cu* and I*, DFT's layers rebuild the face or react, so their saturation is unsure, and a real face may go on reacting.", "RPBE": 423.0}, {"member": "AlH3(N(CH3)3)", "note": "None up to 923 K in rev-vdW-DF2, r²SCAN+rVV10 and optB88-vdW. With shared crowding, 823 K. The cycles already deposit from 323 K in r²SCAN+rVV10 (solid CuI) and 348 K in optB88-vdW (solid CuI), and only the favouring of that solid keeps this from counting. How much of it would form wasn't calculated. For this halide the functionals may err downhill. rev-vdW-DF2's enthalpy of 1/4 [CuI]4(g) → Cu(s) + 1/2 I2(g) at 25 °C is 0.16 eV, 62% under ωB97M-V's 0.42 (which uses the metal's measured sublimation), and optB88-vdW's is near it. So their growth, above all by the precursor alone, may be false or begin too cold. Any metal from the precursor by itself grows at this compound face's rates, though it would soon cover the face, so such growth may be false. No calculated solid limits how fast AlHI2 can leave, so that volatility is assumed. AlI3 leaves as fast as its vapour pressure in the model allows at 50 °C in r²SCAN+rVV10; 50 to 100 °C in optB88-vdW. That rate is an upper bound, and the pressure can be several powers of ten off, so any etching, onset or end of growth there is unsure. In rev-vdW-DF2 CuI's dose is over 10,000 times its vapour pressure at 50 to 175 °C, so it would probably just condense there. The model doesn't let it, so any growth there may be false. In rev-vdW-DF2 at 50 to 175 °C a dose converts or removes nearly all of the main solid in the one layer within reach, so with a deeper reach it might go on. Near or below the simulated amounts of Cu* and I*, DFT's layers rebuild the face or react, so their saturation is unsure, and a real face may go on reacting.", "RPBE": 373.0}, {"member": "AlI3 and then H2", "note": "None up to 923 K in rev-vdW-DF2, r²SCAN+rVV10, optB88-vdW and RPBE. For this halide the functionals may err downhill. rev-vdW-DF2's enthalpy of 1/4 [CuI]4(g) → Cu(s) + 1/2 I2(g) at 25 °C is 0.16 eV, 62% under ωB97M-V's 0.42 (which uses the metal's measured sublimation), and optB88-vdW's is near it. So their growth, above all by the precursor alone, may be false or begin too cold. Any metal from the precursor by itself grows at this compound face's rates, though it would soon cover the face, so such growth may be false. In rev-vdW-DF2 CuI's dose is over 10,000 times its vapour pressure at 50 to 175 °C, so it would probably just condense there. The model doesn't let it, so any growth there may be false. Near or below the simulated amounts of Cu* and I*, DFT's layers rebuild the face or react, so their saturation is unsure, and a real face may go on reacting."}], "agreement": {"margin": 25.0, "all methods but RPBE": {"on_each_member's_sign": {"agree": 3, "disagree": 0}, "on_each_pair's_order": {"agree": 1, "disagree": 0, "too_close_to_tell": 1}}, "all methods": {"on_each_member's_sign": {"agree": 5, "disagree": 0}, "on_each_pair's_order": {"agree": 1, "disagree": 0, "too_close_to_tell": 4}}, "rev-vdW-DF2 against r²SCAN+rVV10": {"on_each_member's_sign": {"agree": 2, "disagree": 0}, "on_each_pair's_order": {"agree": 1, "disagree": 0}, "mean_difference": -112.0, "mean_absolute_difference_as_percent_of_the_mean_size": 15.3, "mean_absolute_difference_in_changes_between_members_as_percent_of_their_mean_size": 33.3}, "RPBE against r²SCAN+rVV10": {"on_each_member's_sign": {"agree": 3, "disagree": 0}, "on_each_pair's_order": {"agree": 0, "disagree": 0, "too_close_to_tell": 3}, "mean_difference": -100.0, "mean_absolute_difference_as_percent_of_the_mean_size": 12.0, "mean_absolute_difference_in_changes_between_members_as_percent_of_their_mean_size": 100.0}}}, {"quantity": "the width of the film's window of self-limited growth up to 400 °C, in K (25 for each temperature in it)", "methods_and_checks": ["Our own mean-field simulations of thermal ALD on one face of the film, every 25 °C from 50 to 650 °C, with rate constants from plane-wave DFT: rev-vdW-DF2's structures and vibrations, and each functional's single points. Doses are 10 Pa of the precursor for 2 s and 100 Pa of each co-reactant for 10 s. optB88-vdW is close kin to rev-vdW-DF2, and RPBE has no dispersion, which can give a molecule a false barrier to landing. The model has only the film's own surface and buries free carbon only where a quantity says so, so it can miss the decomposition that ends a real window. It assumes that by-products never return, so that an uphill cycle can run, that a dose of Si or B limits itself, and that just one layer of a compound film can react in a cycle, and mixes freely. It also assumes that H and a co-reactant's own species don't crowd the precursor's, though in DFT's layers they do. Many windows rest on that, so a note gives rev-vdW-DF2's value with shared crowding where it differs. Each cycle has its own list of steps, whose choice can change a carbon-bearing precursor's growth hundreds of times, and decide whether there is any. A full layer can jam, since a step's products need their whole size in it, which can give a false lack of growth. Growth can be very sensitive to those sizes: making one residue 7% smaller cut one cycle's a hundredfold, and giving fragments that differ only in H their own sizes, in place of one, moved some onsets by over 200 K, in several functionals alike. Growth counts as the film's where it's near its composition, the precursor doesn't go on depositing with its residues, and no one foreign solid stays favoured, with over one atom a nm² of its foreign elements on the face, through all the doses (in unlimited growth, the precursor's) of the last cycle, or of most of the last ones where they swing. One usually is after some dose, so a real film may be impure. Growth doesn't count as self-limited where a longer dose of the precursor, or of a co-reactant with Al or Zn, was found to raise the deposit steeply, to several layers. All four functionals put every checked deposition from a halide, a carbonyl or RuO4 too far uphill, by about half of its enthalpy's mean size, so a lack of growth, or etching, may be false even where they agree. This model missed our pass mark against published processes (70% of each outcome right, and temperatures within 50 K, better than guessing their median and 75% in order). So did an earlier version, whose cases guided its changes. It ran at its own doses, on flat faces, and is fitted to no case, but wasn't built blind to any. Growth counted, self-limited or not, at any temperature that the paper tried, unless one foreign solid stayed favoured. The figures are rev-vdW-DF2's. Its new cases are too few for a pass. Of 6 processes that grew the metal, it grew it in 3, but all of those are just old cases with one more dose. In 6 that grew an oxide or a nitride, it grew no metal, but nothing else either. For 7 precursors, its temperatures of decomposition were a mean 219 K from the published ones (42% of the absolute temperature; +162 K with its sign), or 120 K (23%; +40 K) if their carbon can become graphite, against 85 K for guessing their median. Many of the published ones are only upper bounds, and one is disputed. On the old cases, which are no test of the changes, it grew the metal in 19 of the 24 that did (RPBE in 4, and rev-vdW-DF2 in 2 if every adsorbate crowds every other), and wrongly in 3 of the 11 that didn't. It was off by 78 K (16%; +58 K) in 18 lowest reported temperatures of growth, against 47 K for guessing, and by 267 K (50%; +255 K) in 8 of decomposition, or 126 K (24%; +37 K) with graphite, against 86 K. Temperatures outside 50 to 650 °C count as those ends, and without graphite 9 of the 15 precursors didn't decompose below 650 °C. Most of the processes that grew the metal burn the ligands of Ru, Rh or Ir, and none confirms the model's growth from a chloride, or of a silicide or an aluminide. The model also missed our pass mark on published processes for Co, Cu, Ni, Pt, W and four nitrides, with no silicide or aluminide among them. They were listed beforehand, but the model was then changed after runs on closely related cycles, and a few weren't calculated. In rev-vdW-DF2 it grew the metal in 13 of 15 that did (7 if every adsorbate crowds every other, and 4 in RPBE), though two of those were only a Cu precursor's own decomposition. The count stayed at 13 until more of nitrogen's steps were added, which made it 14, but that came after these results had been seen, so the gain is no test. It grew the metal in just 2 of 12 more that had been set aside as poorer tests. It grew a conducting nitride in 2 of 10 that did, and only from 450 °C. Of 28 that gave an oxide, another nitride or nothing, it wrongly grew the conductor in 11 (4 with that crowding), and nothing in 14. With O₂ or O₃ as the only co-reactant, all 12 processes of Co, Cu, Ni and W really gave oxides, but it gave the metal in 7. It was off by a mean 122 K (23% of the absolute temperature; +89 K with its sign) in 11 lowest reported temperatures of growth, most of all on the nitrides, against 79 K for guessing their median. In 11 temperatures of decomposition, many only bounds and none on Cu or Ni, it was off by 264 K (51%; +264 K), or 135 K (26%; +84 K) with graphite, against 66 K. Those figures count as 650 °C the 2 that didn't grow below that, and the 7 that didn't decompose (1 with graphite)."], "members": [{"member": "Al(C2H5)3", "note": "For this halide the functionals may err downhill. rev-vdW-DF2's enthalpy of 1/4 [CuI]4(g) → Cu(s) + 1/2 I2(g) at 25 °C is 0.16 eV, 62% under ωB97M-V's 0.42 (which uses the metal's measured sublimation), and optB88-vdW's is near it. So their growth, above all by the precursor alone, may be false or begin too cold. Any metal from the precursor by itself grows at this compound face's rates, though it would soon cover the face, so such growth may be false. In rev-vdW-DF2 CuI's dose is over 10,000 times its vapour pressure at 50 to 175 °C, so it would probably just condense there. The model doesn't let it, so any growth there may be false. Near or below the simulated amounts of Cu* and I*, DFT's layers rebuild the face or react, so their saturation is unsure, and a real face may go on reacting.", "rev-vdW-DF2": 0.0, "r²SCAN+rVV10": 0.0, "optB88-vdW": 0.0, "RPBE": 0.0}, {"member": "Al(CH3)2Cl and then H2", "note": "For this halide the functionals may err downhill. rev-vdW-DF2's enthalpy of 1/4 [CuI]4(g) → Cu(s) + 1/2 I2(g) at 25 °C is 0.16 eV, 62% under ωB97M-V's 0.42 (which uses the metal's measured sublimation), and optB88-vdW's is near it. So their growth, above all by the precursor alone, may be false or begin too cold. Any metal from the precursor by itself grows at this compound face's rates, though it would soon cover the face, so such growth may be false. In rev-vdW-DF2 CuI's dose is over 10,000 times its vapour pressure at 50 to 175 °C, so it would probably just condense there. The model doesn't let it, so any growth there may be false. Growth counts as self-limited at 275 to 325 °C in RPBE, though it's unlimited at a lower temperature. Only thresholds tell the two apart, so it may still rise in step with the dose. Near or below the simulated amounts of Cu*, Cl* and I*, DFT's layers rebuild the face or react, so their saturation is unsure, and a real face may go on reacting.", "rev-vdW-DF2": 0.0, "r²SCAN+rVV10": 0.0, "optB88-vdW": 0.0, "RPBE": 0.0}, {"member": "Al(CH3)3", "note": "For this halide the functionals may err downhill. rev-vdW-DF2's enthalpy of 1/4 [CuI]4(g) → Cu(s) + 1/2 I2(g) at 25 °C is 0.16 eV, 62% under ωB97M-V's 0.42 (which uses the metal's measured sublimation), and optB88-vdW's is near it. So their growth, above all by the precursor alone, may be false or begin too cold. Any metal from the precursor by itself grows at this compound face's rates, though it would soon cover the face, so such growth may be false. In rev-vdW-DF2 CuI's dose is over 10,000 times its vapour pressure at 50 to 175 °C, so it would probably just condense there. The model doesn't let it, so any growth there may be false. Near or below the simulated amounts of Cu* and I*, DFT's layers rebuild the face or react, so their saturation is unsure, and a real face may go on reacting.", "rev-vdW-DF2": 0.0, "r²SCAN+rVV10": 0.0, "optB88-vdW": 0.0, "RPBE": 0.0}, {"member": "Al(CH3)3 and then H2", "note": "For this halide the functionals may err downhill. rev-vdW-DF2's enthalpy of 1/4 [CuI]4(g) → Cu(s) + 1/2 I2(g) at 25 °C is 0.16 eV, 62% under ωB97M-V's 0.42 (which uses the metal's measured sublimation), and optB88-vdW's is near it. So their growth, above all by the precursor alone, may be false or begin too cold. Any metal from the precursor by itself grows at this compound face's rates, though it would soon cover the face, so such growth may be false. In rev-vdW-DF2 CuI's dose is over 10,000 times its vapour pressure at 50 to 175 °C, so it would probably just condense there. The model doesn't let it, so any growth there may be false. Near or below the simulated amounts of Cu* and I*, DFT's layers rebuild the face or react, so their saturation is unsure, and a real face may go on reacting.", "rev-vdW-DF2": 0.0, "r²SCAN+rVV10": 0.0, "optB88-vdW": 0.0, "RPBE": 0.0}, {"member": "Al(CH3CH(CH2)CH3)3", "note": "For this halide the functionals may err downhill. rev-vdW-DF2's enthalpy of 1/4 [CuI]4(g) → Cu(s) + 1/2 I2(g) at 25 °C is 0.16 eV, 62% under ωB97M-V's 0.42 (which uses the metal's measured sublimation), and optB88-vdW's is near it. So their growth, above all by the precursor alone, may be false or begin too cold. Any metal from the precursor by itself grows at this compound face's rates, though it would soon cover the face, so such growth may be false. In rev-vdW-DF2 CuI's dose is over 10,000 times its vapour pressure at 50 to 175 °C, so it would probably just condense there. The model doesn't let it, so any growth there may be false. In rev-vdW-DF2 at 100 to 175 °C a dose converts or removes nearly all of the main solid in the one layer within reach, so with a deeper reach it might go on. Near or below the simulated amounts of Cu*, CH3CH(CH2)CH3* and I*, DFT's layers rebuild the face or react, so their saturation is unsure, and a real face may go on reacting.", "rev-vdW-DF2": 0.0, "r²SCAN+rVV10": 0.0, "optB88-vdW": 0.0, "RPBE": 0.0}, {"member": "Al(N(CH3)2)3 and then H2", "note": "For this halide the functionals may err downhill. rev-vdW-DF2's enthalpy of 1/4 [CuI]4(g) → Cu(s) + 1/2 I2(g) at 25 °C is 0.16 eV, 62% under ωB97M-V's 0.42 (which uses the metal's measured sublimation), and optB88-vdW's is near it. So their growth, above all by the precursor alone, may be false or begin too cold. Any metal from the precursor by itself grows at this compound face's rates, though it would soon cover the face, so such growth may be false. In rev-vdW-DF2 CuI's dose is over 10,000 times its vapour pressure at 50 to 175 °C, so it would probably just condense there. The model doesn't let it, so any growth there may be false. Near or below the simulated amounts of Cu* and I*, DFT's layers rebuild the face or react, so their saturation is unsure, and a real face may go on reacting.", "rev-vdW-DF2": 0.0, "r²SCAN+rVV10": 0.0, "optB88-vdW": 0.0, "RPBE": 0.0}, {"member": "AlCl3 and then H2", "note": "For this halide the functionals may err downhill. rev-vdW-DF2's enthalpy of 1/4 [CuI]4(g) → Cu(s) + 1/2 I2(g) at 25 °C is 0.16 eV, 62% under ωB97M-V's 0.42 (which uses the metal's measured sublimation), and optB88-vdW's is near it. So their growth, above all by the precursor alone, may be false or begin too cold. Any metal from the precursor by itself grows at this compound face's rates, though it would soon cover the face, so such growth may be false. In rev-vdW-DF2 CuI's dose is over 10,000 times its vapour pressure at 50 to 175 °C, so it would probably just condense there. The model doesn't let it, so any growth there may be false. Near or below the simulated amounts of Cu*, Cl* and I*, DFT's layers rebuild the face or react, so their saturation is unsure, and a real face may go on reacting.", "rev-vdW-DF2": 0.0, "r²SCAN+rVV10": 0.0, "optB88-vdW": 0.0, "RPBE": 0.0}, {"member": "AlH(CH3)2", "note": "For this halide the functionals may err downhill. rev-vdW-DF2's enthalpy of 1/4 [CuI]4(g) → Cu(s) + 1/2 I2(g) at 25 °C is 0.16 eV, 62% under ωB97M-V's 0.42 (which uses the metal's measured sublimation), and optB88-vdW's is near it. So their growth, above all by the precursor alone, may be false or begin too cold. Any metal from the precursor by itself grows at this compound face's rates, though it would soon cover the face, so such growth may be false. AlI3 leaves as fast as its vapour pressure in the model allows at 50 °C in r²SCAN+rVV10; 75 °C in optB88-vdW. That rate is an upper bound, and the pressure can be several powers of ten off, so any etching, onset or end of growth there is unsure. In rev-vdW-DF2 CuI's dose is over 10,000 times its vapour pressure at 50 to 175 °C, so it would probably just condense there. The model doesn't let it, so any growth there may be false. In rev-vdW-DF2 at 50 to 175 °C a dose converts or removes nearly all of the main solid in the one layer within reach, so with a deeper reach it might go on. Near or below the simulated amounts of Cu* and I*, DFT's layers rebuild the face or react, so their saturation is unsure, and a real face may go on reacting.", "rev-vdW-DF2": 0.0, "r²SCAN+rVV10": 0.0, "optB88-vdW": 0.0, "RPBE": 0.0}, {"member": "AlH3(N(CH3)3)", "note": "For this halide the functionals may err downhill. rev-vdW-DF2's enthalpy of 1/4 [CuI]4(g) → Cu(s) + 1/2 I2(g) at 25 °C is 0.16 eV, 62% under ωB97M-V's 0.42 (which uses the metal's measured sublimation), and optB88-vdW's is near it. So their growth, above all by the precursor alone, may be false or begin too cold. Any metal from the precursor by itself grows at this compound face's rates, though it would soon cover the face, so such growth may be false. No calculated solid limits how fast AlHI2 can leave, so that volatility is assumed. AlI3 leaves as fast as its vapour pressure in the model allows at 50 °C in r²SCAN+rVV10; 50 to 100 °C in optB88-vdW. That rate is an upper bound, and the pressure can be several powers of ten off, so any etching, onset or end of growth there is unsure. In rev-vdW-DF2 CuI's dose is over 10,000 times its vapour pressure at 50 to 175 °C, so it would probably just condense there. The model doesn't let it, so any growth there may be false. In rev-vdW-DF2 at 50 to 175 °C a dose converts or removes nearly all of the main solid in the one layer within reach, so with a deeper reach it might go on. Near or below the simulated amounts of Cu* and I*, DFT's layers rebuild the face or react, so their saturation is unsure, and a real face may go on reacting.", "rev-vdW-DF2": 0.0, "r²SCAN+rVV10": 0.0, "optB88-vdW": 0.0, "RPBE": 0.0}, {"member": "AlI3 and then H2", "note": "For this halide the functionals may err downhill. rev-vdW-DF2's enthalpy of 1/4 [CuI]4(g) → Cu(s) + 1/2 I2(g) at 25 °C is 0.16 eV, 62% under ωB97M-V's 0.42 (which uses the metal's measured sublimation), and optB88-vdW's is near it. So their growth, above all by the precursor alone, may be false or begin too cold. Any metal from the precursor by itself grows at this compound face's rates, though it would soon cover the face, so such growth may be false. In rev-vdW-DF2 CuI's dose is over 10,000 times its vapour pressure at 50 to 175 °C, so it would probably just condense there. The model doesn't let it, so any growth there may be false. Near or below the simulated amounts of Cu* and I*, DFT's layers rebuild the face or react, so their saturation is unsure, and a real face may go on reacting.", "rev-vdW-DF2": 0.0, "r²SCAN+rVV10": 0.0, "optB88-vdW": 0.0, "RPBE": 0.0}], "agreement": {"margin": 25.0, "all methods but RPBE": {"on_each_member's_sign": {"agree": 0, "disagree": 0, "too_close_to_tell": 10}, "on_each_pair's_order": {"agree": 0, "disagree": 0, "too_close_to_tell": 45}}, "all methods": {"on_each_member's_sign": {"agree": 0, "disagree": 0, "too_close_to_tell": 10}, "on_each_pair's_order": {"agree": 0, "disagree": 0, "too_close_to_tell": 45}}, "r²SCAN+rVV10 against rev-vdW-DF2": {"on_each_member's_sign": {"agree": 0, "disagree": 0, "too_close_to_tell": 10}, "on_each_pair's_order": {"agree": 0, "disagree": 0, "too_close_to_tell": 45}, "mean_difference": 0.0, "mean_absolute_difference_as_percent_of_the_mean_size": null, "mean_absolute_difference_in_changes_between_members_as_percent_of_their_mean_size": null}, "optB88-vdW against rev-vdW-DF2": {"on_each_member's_sign": {"agree": 0, "disagree": 0, "too_close_to_tell": 10}, "on_each_pair's_order": {"agree": 0, "disagree": 0, "too_close_to_tell": 45}, "mean_difference": 0.0, "mean_absolute_difference_as_percent_of_the_mean_size": null, "mean_absolute_difference_in_changes_between_members_as_percent_of_their_mean_size": null}, "RPBE against rev-vdW-DF2": {"on_each_member's_sign": {"agree": 0, "disagree": 0, "too_close_to_tell": 10}, "on_each_pair's_order": {"agree": 0, "disagree": 0, "too_close_to_tell": 45}, "mean_difference": 0.0, "mean_absolute_difference_as_percent_of_the_mean_size": null, "mean_absolute_difference_in_changes_between_members_as_percent_of_their_mean_size": null}}}]}